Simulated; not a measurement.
{"formula": "Ta5AlP2", "space_group": "I4/mcm", "property": "Bader charges", "method": {"name": "r²SCAN, with Bader's analysis of the density", "program": "our DFT code", "known_error": "In our tests on over 100 crystals, our DFT code's and VASP's mean charges of an element differed by 0.01 e in the median, and by about 0.3 e at most, in perchlorates, where our DFT code's match a calculation with all the electrons."}, "notes": ["A Bader charge is not an oxidation state: in a salt it's usually smaller, and in an alloy it also counts how the atoms share the space.", "Our own script averages the atoms' charges, and gives any maximum of the density on a bond between two like atoms of a non-metal or metalloid to those atoms.", "Electrons between the atoms, as in an electride, count as an atom's unless the density has a maximum there.", "The values leave out spin–orbit coupling."], "values": {"mean_charges_e": {"Ta": 0.66, "Al": -0.16, "P": -1.57}, "mean_basin_volumes_Å3": {"Ta": 16.0, "Al": 14.0, "P": 16.1}}, "structure": {"cell": {"a": 6.595, "c": 11.617}, "sites": [["Ta", "4c", 0, 0, 0], ["Ta", "16l", 0.1573, 0.6573, 0.145], ["Al", "4a", 0, 0, 0.25], ["P", "8h", 0.3611, 0.8611, 0]], "relaxed_in": "r²SCAN", "starting_structure": "a guess, made by putting other elements into another crystal's structure, and relaxing or resizing it with learned potentials"}, "ground_state": {"method": "r²SCAN", "program": "our DFT code", "energy_above_hull_meV_per_atom": 19, "magnetic_order": "none"}, "run_times": {"this_property": ["Our DFT code, r²SCAN single point with Bader charges (16 atoms, 432 k-points): 17 s on 16 vCPUs (AMD EPYC)."]}}